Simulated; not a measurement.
{"formula": "TiNi4As2", "space_group": "P4_2/mnm", "property": "orbital make-up of the electronic states", "method": {"name": "r²SCAN, with Löwdin's projections of the states", "program": "our DFT code", "known_error": "In our tests on 61 crystals, our DFT code and VASP agreed within 0.05 eV on a centre and 1 point on a share nine times in ten, but another choice of orbitals often changes a share by 10 to 60% of itself, and typically moves a centre by 0.1 eV, or by 0.3 for an early metal's d and 0.7 for a metal's p."}, "notes": ["Our DFT code projects the states on free atoms' orbitals, made orthogonal by Löwdin's method, and our own script averages over energy, so counts and shares are approximate.", "A shell's centre is the mean energy of the middle 80% of its filled states, over all its element's atoms, and its marks are the means around their 10% and 90% points. Its count includes its share of the bonds, so a formally empty shell has one too.", "Energies are from the Fermi level, and states are counted down to −12 eV, or −17 for Ti 3d, As 4s and As 4p. A shell may have gaps between its marks, so its centre is a mean and needn't be a level. Weight in a distant band can pull a mark far out, and the centre too.", "Densities of states are of both spins, and are converged to about 5%, except beside narrow peaks and in dips. Those at the Fermi level are averaged over about 0.1 eV, so beside a steep edge they take in its tail.", "The rest of the states lies in shells that aren't named, such as most elements' outer s, or in no orbital, as between the atoms. Most metals' empty p shells aren't projected on, so their neighbours' counts and shares take in part of that weight."], "caution": "The crystal's structure or ground state is in some doubt; see the notes after the results.", "structure": {"cell": {"a": 6.916, "c": 3.705}, "sites": [["Ti", "2a", 0, 0, 0], ["Ni", "8i", 0.1558, 0.5907, 0], ["As", "4f", 0.2834, 0.2834, 0]], "relaxed_in": "r²SCAN", "starting_structure": "a guess, made by putting other elements into another crystal's structure, and relaxing or resizing it with learned potentials"}, "values": {"filled_shells": {"Ti 3d": {"electrons_per_atom": 3.0, "centre_eV": -1.95, "lower_mark_eV": -5.9, "upper_mark_eV": -0.2}, "Ni 3d": {"electrons_per_atom": 8.9, "centre_eV": -2.14, "lower_mark_eV": -4.2, "upper_mark_eV": -0.7}, "As 4s": {"electrons_per_atom": 1.6, "centre_eV": -12.87, "lower_mark_eV": -13.7, "upper_mark_eV": -8.8}, "As 4p": {"electrons_per_atom": 3.9, "centre_eV": -5.28, "lower_mark_eV": -7.2, "upper_mark_eV": -2.0}}, "states_at_the_fermi_level_per_eV_per_atom": 0.7, "mean_states_per_eV_per_atom_in_ranges_from_the_fermi_level": {"−1.5 to 0 eV": 1.33, "−0.3 to 0 eV": 0.83, "0 to 0.3 eV": 0.66, "0 to 1.5 eV": 0.59}, "shares_at_the_fermi_level_percent": {"Ni 3d": 57, "Ti 3d": 29, "As 4p": 9, "As 4s": 1, "the rest": 4}, "states_at_the_fermi_level_per_eV_per_atom_of_its_element": {"Ti 3d": 1.42, "Ni 3d": 0.7, "As 4s": 0.027, "As 4p": 0.23}}, "ground_state": {"method": "r²SCAN", "program": "our DFT code", "energy_above_hull_meV_per_atom": 42, "magnetic_order": "ferromagnetic"}, "notes_on_the_results": {"notes": ["Within 1.5 eV of the Fermi level the density of states, per eV and atom and averaged over about 0.1 eV, is highest (1.94) at −1.15 eV. Within 1.5 eV of the Fermi level it is lowest (0.43) at +1.15 eV.", "The remaining notes are on the crystal's structure and ground state.", "DFT often gives a metal weak moments that the real one lacks, so this one's may not be real."]}, "run_times": {"this_property": ["Our DFT code, r²SCAN single point with density of states (14 atoms, 250 k-points, 1,800-point k-mesh for the density of states, spin-polarised): 59 s on 16 vCPUs (AMD EPYC)."]}}